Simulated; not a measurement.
{"series": "added HX (2.5 per nm², or 1 for each (1×1) cell of the unreconstructed face), on α-cristobalite SiO₂(101) with 4.9 single silanols per nm²", "what_changes": "the halogen X", "about": "These values are gathered from the members' own records, and the series may have further members that aren't given here. A pair of members is compared in the methods that have both. The methods disagree on it if two put it in opposite orders, each by more than any stated margin, and it's otherwise too close to tell if one is within that margin. Signs are counted likewise. A percentage is null where the mean size is within the margin. Agreement between methods doesn't show that they're right.", "quantities": [{"quantity": "the mean energy of HX(g) → HX(surface, split or whole), in eV", "methods_and_checks": ["r²SCAN+rVV10, on the lowest structures that a search on learned potentials and DFT's relaxations found. A mean or a change counts from the starting surface. RPBE, rev-vdW-DF2 and HSE06 are single points on the r²SCAN+rVV10 structures and lattice, and of those only rev-vdW-DF2 has dispersion. The cell keeps the untreated lattice, so a modified layer can be strained. Energies have no zero-point, thermal or spin–orbit terms, and none is a barrier. These values haven't been checked against measurements."], "members": [{"member": "F", "note": "The added atoms lie on the surface, and break none of its back bonds. Still whole: 0 of the 4 HF. Formed, and still on the surface: 4 H₂O.", "r²SCAN+rVV10": -1.08, "RPBE": -0.78, "rev-vdW-DF2": -0.99, "HSE06": -0.96}, {"member": "Cl", "note": "The added atoms lie on the surface, and break none of its back bonds. Still whole: 0 of the 4 HCl. Formed, and still on the surface: 2 H₃O⁺.", "r²SCAN+rVV10": -0.53, "RPBE": -0.2, "rev-vdW-DF2": -0.49, "HSE06": -0.39}], "agreement": {"margin": 0.03, "all methods": {"on_each_member's_sign": {"agree": 2, "disagree": 0}, "on_each_pair's_order": {"agree": 1, "disagree": 0}}, "RPBE against r²SCAN+rVV10": {"on_each_member's_sign": {"agree": 2, "disagree": 0}, "on_each_pair's_order": {"agree": 1, "disagree": 0}, "mean_difference": 0.315, "mean_absolute_difference_as_percent_of_the_mean_size": 39.1, "mean_absolute_difference_in_changes_between_members_as_percent_of_their_mean_size": 5.5}, "rev-vdW-DF2 against r²SCAN+rVV10": {"on_each_member's_sign": {"agree": 2, "disagree": 0}, "on_each_pair's_order": {"agree": 1, "disagree": 0}, "mean_difference": 0.065, "mean_absolute_difference_as_percent_of_the_mean_size": 8.1, "mean_absolute_difference_in_changes_between_members_as_percent_of_their_mean_size": 9.1}, "HSE06 against r²SCAN+rVV10": {"on_each_member's_sign": {"agree": 2, "disagree": 0}, "on_each_pair's_order": {"agree": 1, "disagree": 0}, "mean_difference": 0.13, "mean_absolute_difference_as_percent_of_the_mean_size": 16.1, "mean_absolute_difference_in_changes_between_members_as_percent_of_their_mean_size": 3.6}}}, {"quantity": "the rise of the vacuum level over the slab's inside, in eV", "methods_and_checks": ["r²SCAN+rVV10, on the lowest structures that a search on learned potentials and DFT's relaxations found. A mean or a change counts from the starting surface. RPBE, rev-vdW-DF2 and HSE06 are single points on the r²SCAN+rVV10 structures and lattice, and of those only rev-vdW-DF2 has dispersion. The cell keeps the untreated lattice, so a modified layer can be strained. Energies have no zero-point, thermal or spin–orbit terms, and none is a barrier. These values haven't been checked against measurements."], "members": [{"member": "F", "r²SCAN+rVV10": 0.53, "RPBE": 0.51, "rev-vdW-DF2": 0.51, "HSE06": 0.55}, {"member": "Cl", "r²SCAN+rVV10": 0.77, "RPBE": 0.76, "rev-vdW-DF2": 0.74, "HSE06": 0.77}], "agreement": {"margin": 0.03, "all methods": {"on_each_member's_sign": {"agree": 2, "disagree": 0}, "on_each_pair's_order": {"agree": 1, "disagree": 0}}, "RPBE against r²SCAN+rVV10": {"on_each_member's_sign": {"agree": 2, "disagree": 0}, "on_each_pair's_order": {"agree": 1, "disagree": 0}, "mean_difference": -0.015, "mean_absolute_difference_as_percent_of_the_mean_size": 2.3, "mean_absolute_difference_in_changes_between_members_as_percent_of_their_mean_size": 4.2}, "rev-vdW-DF2 against r²SCAN+rVV10": {"on_each_member's_sign": {"agree": 2, "disagree": 0}, "on_each_pair's_order": {"agree": 1, "disagree": 0}, "mean_difference": -0.025, "mean_absolute_difference_as_percent_of_the_mean_size": 3.8, "mean_absolute_difference_in_changes_between_members_as_percent_of_their_mean_size": 4.2}, "HSE06 against r²SCAN+rVV10": {"on_each_member's_sign": {"agree": 2, "disagree": 0}, "on_each_pair's_order": {"agree": 1, "disagree": 0}, "mean_difference": 0.01, "mean_absolute_difference_as_percent_of_the_mean_size": 1.5, "mean_absolute_difference_in_changes_between_members_as_percent_of_their_mean_size": 8.3}}}, {"quantity": "the energy to take off H₂O(g), in eV", "methods_and_checks": ["r²SCAN+rVV10. Each value is one local removal from the lowest structure that a search found, with ligands from within 5 Å. What stays behind was only relaxed, so a value is an upper bound, and can jump by several eV between members with the atom that was within reach and how well its hole heals. All the methods share those structures, so their agreement doesn't make such a jump a trend in etching. None has been checked against a measurement. RPBE, rev-vdW-DF2 and HSE06 are single points on the r²SCAN+rVV10 structures and lattice, and of those only rev-vdW-DF2 has dispersion. The cell keeps the untreated lattice, so a modified layer can be strained. Energies have no zero-point, thermal or spin–orbit terms, and none is a barrier."], "members": [{"member": "F", "note": "Bonds cut: none. It had 2 of its 2 ligands already.", "r²SCAN+rVV10": 0.84, "RPBE": 0.43, "rev-vdW-DF2": 0.78, "HSE06": 0.67}, {"member": "Cl", "note": "Bonds cut: 1 O–H. It had 2 of its 2 ligands already.", "r²SCAN+rVV10": 0.86, "RPBE": 0.46, "rev-vdW-DF2": 0.78, "HSE06": 0.71}], "agreement": {"margin": 0.03, "all methods": {"on_each_member's_sign": {"agree": 2, "disagree": 0}, "on_each_pair's_order": {"agree": 0, "disagree": 0, "too_close_to_tell": 1}}, "RPBE against r²SCAN+rVV10": {"on_each_member's_sign": {"agree": 2, "disagree": 0}, "on_each_pair's_order": {"agree": 0, "disagree": 0, "too_close_to_tell": 1}, "mean_difference": -0.405, "mean_absolute_difference_as_percent_of_the_mean_size": 47.6, "mean_absolute_difference_in_changes_between_members_as_percent_of_their_mean_size": null}, "rev-vdW-DF2 against r²SCAN+rVV10": {"on_each_member's_sign": {"agree": 2, "disagree": 0}, "on_each_pair's_order": {"agree": 0, "disagree": 0, "too_close_to_tell": 1}, "mean_difference": -0.07, "mean_absolute_difference_as_percent_of_the_mean_size": 8.2, "mean_absolute_difference_in_changes_between_members_as_percent_of_their_mean_size": null}, "HSE06 against r²SCAN+rVV10": {"on_each_member's_sign": {"agree": 2, "disagree": 0}, "on_each_pair's_order": {"agree": 0, "disagree": 0, "too_close_to_tell": 1}, "mean_difference": -0.16, "mean_absolute_difference_as_percent_of_the_mean_size": 18.8, "mean_absolute_difference_in_changes_between_members_as_percent_of_their_mean_size": null}}}]}